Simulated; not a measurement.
{"series": "Single impacts of Ar on Si(100)-(2×1), with one Br on each dimer atom, along the normal, aimed at point 2 of an evenly scattered sequence", "what_changes": "the impact's energy", "about": "These values are gathered from the members' own records, and the series may have further members that aren't given here. A pair of members is compared in the methods that have both. The methods disagree on it if two put it in opposite orders, each by more than any stated margin, and it's otherwise too close to tell if one is within that margin. Signs are counted likewise. A percentage is null where the mean size is within the margin. Agreement between methods doesn't show that they're right.", "quantities": [{"quantity": "the share of its energy that the projectile takes away, in %", "methods_and_checks": ["Each value is from one trajectory of a neutral atom into a slab at rest, by Born–Oppenheimer dynamics in VASP in the functional that is named. It hasn't been checked against measurements. The periodic cells are small, which can change what leaves and the damage. Such cells were tested against much larger ones with Ar, on a learned potential. Where either cell lost an atom off its top, both lost as many in about 70%. The counts of broken bonds differed by 28% of their mean. Bonds are judged by distance."], "members": [{"member": "25 eV", "note": "In r²SCAN: The Ar is reflected, and keeps 1.60 eV (6.4% of its energy). Nothing else leaves within 540 fs. No bond is left broken or new.", "r²SCAN": 6.4}, {"member": "50 eV", "note": "In r²SCAN: The Ar hasn't left by the end, when it's 3.2 Å beneath the host's top, with 0.0 eV of kinetic energy. Knocked out through the back: Si. The impact reaches the slab's back, so the slab wasn't relaxed. Its own record lists a doubt.", "r²SCAN": 0.0}]}, {"quantity": "the projectile's greatest depth beneath the host's highest atom, in Å", "methods_and_checks": ["Each value is from one trajectory of a neutral atom into a slab at rest, by Born–Oppenheimer dynamics in VASP in the functional that is named. It hasn't been checked against measurements."], "members": [{"member": "25 eV", "r²SCAN": 1.65}, {"member": "50 eV", "note": "Its own record lists a doubt.", "r²SCAN": 4.11}]}, {"quantity": "the greatest kinetic energy of any of the slab's atoms, in eV", "methods_and_checks": ["Each value is from one trajectory of a neutral atom into a slab at rest, by Born–Oppenheimer dynamics in VASP in the functional that is named. It hasn't been checked against measurements."], "members": [{"member": "25 eV", "r²SCAN": 8.47}, {"member": "50 eV", "note": "Its own record lists a doubt.", "r²SCAN": 36.03}]}, {"quantity": "the potential energy at the step with the greatest force on the projectile, in eV", "methods_and_checks": ["Single points in VASP on structures from one r²SCAN trajectory for each member, counted from the slab at rest and the projectile far away. All the methods share those structures, and what an impact leaves is partly chance, so their agreement doesn't make a jump between members a trend. No such energy has been checked against a measurement."], "members": [{"member": "25 eV", "r²SCAN": 13.03, "r²SCAN+rVV10": 12.83, "PBEsol": 12.12, "RPBE": 13.58}, {"member": "50 eV", "note": "Its own record lists a doubt.", "r²SCAN": 24.43, "r²SCAN+rVV10": 24.25, "PBEsol": 23.41, "RPBE": 25.03}], "agreement": {"margin": 0.2, "all methods": {"on_each_member's_sign": {"agree": 2, "disagree": 0}, "on_each_pair's_order": {"agree": 1, "disagree": 0}}, "r²SCAN+rVV10 against r²SCAN": {"on_each_member's_sign": {"agree": 2, "disagree": 0}, "on_each_pair's_order": {"agree": 1, "disagree": 0}, "mean_difference": -0.19, "mean_absolute_difference_as_percent_of_the_mean_size": 1.0, "mean_absolute_difference_in_changes_between_members_as_percent_of_their_mean_size": 0.2}, "PBEsol against r²SCAN": {"on_each_member's_sign": {"agree": 2, "disagree": 0}, "on_each_pair's_order": {"agree": 1, "disagree": 0}, "mean_difference": -0.965, "mean_absolute_difference_as_percent_of_the_mean_size": 5.2, "mean_absolute_difference_in_changes_between_members_as_percent_of_their_mean_size": 1.0}, "RPBE against r²SCAN": {"on_each_member's_sign": {"agree": 2, "disagree": 0}, "on_each_pair's_order": {"agree": 1, "disagree": 0}, "mean_difference": 0.575, "mean_absolute_difference_as_percent_of_the_mean_size": 3.1, "mean_absolute_difference_in_changes_between_members_as_percent_of_their_mean_size": 0.4}}}]}